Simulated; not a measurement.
{"formula": "AsOF3", "space_group": "P1", "property": "Raman spectrum", "method": {"name": "harmonic modes at Γ, from force constants by displacements in r²SCAN+rVV10, and Born charges and Raman tensors by perturbation theory in r²SCAN, with Placzek's formula for a powder's areas at 532 nm and 300 K, off resonance", "program": "The DFT code, with our own scripts for the modes, their symmetries and their areas", "known_error": "In our tests on 40 insulators, half of 110 measured Raman lines were met within 1.4%, and nine in ten within 7%; the line of largest area was the one that is measured strongest in 8 of 10 crystals (whose spectra we took from memory), and no efficiency was set against a measured one."}, "notes": ["Strongest means of largest area. Widths aren't calculated, and a narrow line may stand taller.", "Only a few kinds of bond are examined in naming a mode's motion, so it may also stretch others.", "Stability away from Γ wasn't calculated.", "The remaining notes are on the crystal's structure and ground state.", "The gap of a halide in r²SCAN+rVV10 is typically 25 to 35% too narrow, by our tests."], "caution": "The crystal's structure or ground state is in some doubt; see the notes after the results.", "values": {"lines_allowed_by_symmetry": 27, "strongest_line_cm-1": 618, "strongest_line_percent_of_area": 24, "strongest_line_efficiency_1e-9_per_cm_per_sr": 64, "total_efficiency_1e-9_per_cm_per_sr": 270, "lines": [{"frequency_cm-1": 50, "symmetry": "A", "area_percent_of_strongest": 5, "kinetic_energy_and_motion": "F 75%"}, {"frequency_cm-1": 80, "symmetry": "A", "area_percent_of_strongest": 7, "kinetic_energy_and_motion": "F 73%, O 18%"}, {"frequency_cm-1": 111, "symmetry": "A", "area_percent_of_strongest": 13, "kinetic_energy_and_motion": "F 66%, As 30%"}, {"frequency_cm-1": 133, "symmetry": "A", "area_percent_of_strongest": 2, "kinetic_energy_and_motion": "F 85%"}, {"frequency_cm-1": 177, "symmetry": "A", "area_percent_of_strongest": 10, "kinetic_energy_and_motion": "F 65%, As 19%, O 16%"}, {"frequency_cm-1": 184, "symmetry": "A", "area_percent_of_strongest": 7, "kinetic_energy_and_motion": "F 76%, As 18%"}, {"frequency_cm-1": 195, "symmetry": "A", "area_percent_of_strongest": 16, "kinetic_energy_and_motion": "F 79%, As 18%"}, {"frequency_cm-1": 231, "symmetry": "A", "area_percent_of_strongest": 25, "kinetic_energy_and_motion": "F 75%, As 23%"}, {"frequency_cm-1": 248, "symmetry": "A", "area_percent_of_strongest": 12, "kinetic_energy_and_motion": "F 75%, O 20%"}, {"frequency_cm-1": 252, "symmetry": "A", "area_percent_of_strongest": 14, "kinetic_energy_and_motion": "F 74%, As 18%"}, {"frequency_cm-1": 285, "symmetry": "A", "area_percent_of_strongest": 11, "kinetic_energy_and_motion": "F 61%, O 27%"}, {"frequency_cm-1": 290, "symmetry": "A", "area_percent_of_strongest": 10, "kinetic_energy_and_motion": "F 68%, As 22%"}, {"frequency_cm-1": 332, "symmetry": "A", "area_percent_of_strongest": 3, "kinetic_energy_and_motion": "F 62%, O 25%"}, {"frequency_cm-1": 364, "symmetry": "A", "area_percent_of_strongest": 5, "kinetic_energy_and_motion": "F 77%, As 23%"}, {"frequency_cm-1": 371, "symmetry": "A", "area_percent_of_strongest": 4, "kinetic_energy_and_motion": "F 53%, As 32%"}, {"frequency_cm-1": 372, "symmetry": "A", "area_percent_of_strongest": 3, "kinetic_energy_and_motion": "F 60%, As 23%, O 17%"}, {"frequency_cm-1": 389, "symmetry": "A", "area_percent_of_strongest": 3, "kinetic_energy_and_motion": "F 51%, O 33%, As 16%"}, {"frequency_cm-1": 486, "symmetry": "A", "area_percent_of_strongest": 20, "kinetic_energy_and_motion": "O 82%"}, {"frequency_cm-1": 534, "symmetry": "A", "area_percent_of_strongest": 21, "kinetic_energy_and_motion": "O 76%, F 18%"}, {"frequency_cm-1": 618, "symmetry": "A", "area_percent_of_strongest": 100, "kinetic_energy_and_motion": "F 84%; stretches As–F"}, {"frequency_cm-1": 662, "symmetry": "A", "area_percent_of_strongest": 18, "kinetic_energy_and_motion": "F 81%, As 17%; stretches As–F"}, {"frequency_cm-1": 711, "symmetry": "A", "area_percent_of_strongest": 9, "kinetic_energy_and_motion": "F 82%, As 18%; stretches As–F"}, {"frequency_cm-1": 729, "symmetry": "A", "area_percent_of_strongest": 9, "kinetic_energy_and_motion": "F 72%, As 28%; stretches As–F"}, {"frequency_cm-1": 776, "symmetry": "A", "area_percent_of_strongest": 46, "kinetic_energy_and_motion": "F 79%, As 16%; stretches As–F"}, {"frequency_cm-1": 796, "symmetry": "A", "area_percent_of_strongest": 19, "kinetic_energy_and_motion": "F 77%, As 21%; stretches As–F"}, {"frequency_cm-1": 841, "symmetry": "A", "area_percent_of_strongest": 6, "kinetic_energy_and_motion": "O 78%, As 20%; stretches As–O"}, {"frequency_cm-1": 905, "symmetry": "A", "area_percent_of_strongest": 24, "kinetic_energy_and_motion": "O 88%; stretches As–O"}], "optical_modes_by_where_symmetry_allows_them": {"Raman and infrared": "27A"}, "mean_electronic_permittivity": 2.31}, "structure": {"cell": {"a": 5.243, "b": 5.217, "c": 5.27, "alpha": 87.98, "beta": 89.53, "gamma": 118.24}, "sites": [["As", "1a", 0, 0, 0], ["As", "1a", 0.4631, 0.8789, 0.6945], ["O", "1a", 0.1859, 0.7917, 0.8968], ["O", "1a", 0.6999, 0.7674, 0.7862], ["F", "1a", -0.1579, 0.7373, 0.237], ["F", "1a", 0.2812, 0.2141, 0.1847], ["F", "1a", 0.6341, 0.2287, 0.5958], ["F", "1a", 0.3281, 0.7146, 0.4262], ["F", "1a", 0.7966, 0.168, 0.0846], ["F", "1a", 1.1552, 0.2447, 0.7416]], "relaxed_in": "r²SCAN+rVV10", "starting_structure": "a guess, made by putting other elements into another crystal's structure, and relaxing or resizing it with learned potentials"}, "ground_state": {"method": "r²SCAN+rVV10", "program": "dft", "energy_above_hull_meV_per_atom": 6, "magnetic_order": "none"}, "notes_on_the_results": {"notes": ["In the vibration at 618 cm⁻¹, with the largest move of an atom taken as 0.1 Å, the first-order changes of length include −0.04 to +0.11 Å for As–F (1.66 to 1.74 Å long, and changing most at 1.74) and +0.01 to +0.03 Å for As–O (1.66 to 1.88 Å long, and changing most at 1.88).", "For the three strongest lines, the sites with at least 15% of the kinetic energy are: F6 (57%) and F1 (23%) in the A line at 618 cm⁻¹; F3 (68%) in the A line at 776 cm⁻¹; F4 (20%) in the A line at 231 cm⁻¹. An element's sites are numbered in the structure's order.", "Polar modes are given at their transverse frequencies, with only the Raman area that is scattered within about 15 cm⁻¹ of those. Their longitudinal and oblique waves scatter at other frequencies, up to 942 cm⁻¹, and are left out of the lines, the total and the shares.", "The remaining notes are on the crystal's structure and ground state.", "The crystal's relaxation moved far from the starting structure.", "The crystal lies 6 meV per atom above another structure of this formula, one from our own calculations in space group P-1, made of separate As₄O₄F₁₂ molecules."]}, "run_times": {"this_property": ["r²SCAN+rVV10 finite-difference Γ-point phonons with their ground state (10 atoms, 90 k-points): 97 s on 16 vCPUs (AMD EPYC).", "r²SCAN DFPT permittivity and Born charges with their ground state (10 atoms, 90 k-points, further k-points of its own for the field's response): 23 s on 16 vCPUs (AMD EPYC).", "r²SCAN DFPT Raman tensors and χ⁽²⁾ with their ground state (10 atoms, 3×3×3 k-mesh, 5×5×5 k-mesh for the density and further k-points of its own for the field's response): 57 s on 16 vCPUs (AMD EPYC).", "Together these used 47 vCPU-minutes."]}}